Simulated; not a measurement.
{"series": "The (100) films of TaC (rock salt)", "what_changes": "the thickness", "about": "These values are gathered from the members' own records, and the series may have further members that aren't given here. A pair of members is compared in the methods that have both. The methods disagree on it if two put it in opposite orders, each by more than any stated margin, and it's otherwise too close to tell if one is within that margin. Signs are counted likewise. A percentage is null where the mean size is within the margin. Agreement between methods doesn't show that they're right.", "quantities": [{"quantity": "the ballistic conductance per area along [011], in 1/(fΩ m²)", "methods_and_checks": [{"for": ["0.22 nm, of TaC"], "about": "Plane-wave DFT in VASP, for perfect, free-standing cuts through the crystal, relaxed in r²SCAN in their shortest repeat, and scaled to each other method's lattice. Sizes are nominal. The ballistic conductance counts the open channels at 300 K, and isn't a resistivity. It hasn't been checked against measurements."}, {"for": ["0.45 nm, of Ta2C2", "0.67 nm, of Ta3C3", "0.89 nm, of Ta4C4", "1.12 nm, of Ta5C5", "1.34 nm, of Ta6C6", "1.79 nm, of Ta8C8", "2.23 nm, of Ta10C10", "2.90 nm, of Ta13C13"], "about": "Plane-wave DFT in VASP, for perfect, free-standing cuts through the crystal, relaxed in r²SCAN in their shortest repeat, and scaled to each other method's lattice. PBEsol+SOC has spin–orbit coupling. Sizes are nominal. The ballistic conductance counts the open channels at 300 K, and isn't a resistivity. It hasn't been checked against measurements."}], "members": [{"member": "0.22 nm, of TaC", "note": "It has moments in r²SCAN, unlike the bulk in these runs. r²SCAN tends to overestimate a metal's moments, so they may be too large or spurious.", "r²SCAN": 0.413, "PBEsol": 0.827, "RPBE": 0.603}, {"member": "0.45 nm, of Ta2C2", "r²SCAN": 1.07, "PBEsol": 1.09, "RPBE": 1.06, "PBEsol+SOC": 1.08}, {"member": "0.67 nm, of Ta3C3", "r²SCAN": 0.995, "PBEsol": 1.0, "RPBE": 0.984, "PBEsol+SOC": 0.978}, {"member": "0.89 nm, of Ta4C4", "r²SCAN": 1.01, "PBEsol": 1.02, "RPBE": 0.997, "PBEsol+SOC": 1.0}, {"member": "1.12 nm, of Ta5C5", "r²SCAN": 1.04, "PBEsol": 1.04, "RPBE": 1.02, "PBEsol+SOC": 1.01}, {"member": "1.34 nm, of Ta6C6", "r²SCAN": 0.977, "PBEsol": 0.982, "RPBE": 0.962, "PBEsol+SOC": 0.94}, {"member": "1.79 nm, of Ta8C8", "r²SCAN": 1.04, "PBEsol": 1.05, "RPBE": 1.03, "PBEsol+SOC": 1.01}, {"member": "2.23 nm, of Ta10C10", "r²SCAN": 1.01, "PBEsol": 1.01, "RPBE": 0.997, "PBEsol+SOC": 0.99}, {"member": "2.90 nm, of Ta13C13", "r²SCAN": 1.02, "PBEsol": 1.03, "RPBE": 1.01, "PBEsol+SOC": 1.0}], "agreement": {"margin": 0.03, "all methods": {"on_each_member's_sign": {"agree": 9, "disagree": 0}, "on_each_pair's_order": {"agree": 19, "disagree": 0, "too_close_to_tell": 17}}, "PBEsol against r²SCAN": {"on_each_member's_sign": {"agree": 9, "disagree": 0}, "on_each_pair's_order": {"agree": 19, "disagree": 0, "too_close_to_tell": 17}, "mean_difference": 0.0527, "mean_absolute_difference_as_percent_of_the_mean_size": 5.5, "mean_absolute_difference_in_changes_between_members_as_percent_of_their_mean_size": 59.3}, "RPBE against r²SCAN": {"on_each_member's_sign": {"agree": 9, "disagree": 0}, "on_each_pair's_order": {"agree": 20, "disagree": 0, "too_close_to_tell": 16}, "mean_difference": 0.00978, "mean_absolute_difference_as_percent_of_the_mean_size": 3.4, "mean_absolute_difference_in_changes_between_members_as_percent_of_their_mean_size": 29.6}, "PBEsol+SOC against r²SCAN": {"on_each_member's_sign": {"agree": 8, "disagree": 0}, "on_each_pair's_order": {"agree": 12, "disagree": 0, "too_close_to_tell": 16}, "mean_difference": -0.0193, "mean_absolute_difference_as_percent_of_the_mean_size": 2.1, "mean_absolute_difference_in_changes_between_members_as_percent_of_their_mean_size": 48.0}}}, {"quantity": "the ballistic conductance per area along [001], in 1/(fΩ m²)", "methods_and_checks": [{"for": ["0.22 nm, of TaC"], "about": "Plane-wave DFT in VASP, for perfect, free-standing cuts through the crystal, relaxed in r²SCAN in their shortest repeat, and scaled to each other method's lattice. Sizes are nominal. The ballistic conductance counts the open channels at 300 K, and isn't a resistivity. It hasn't been checked against measurements."}, {"for": ["0.45 nm, of Ta2C2", "0.67 nm, of Ta3C3", "0.89 nm, of Ta4C4", "1.12 nm, of Ta5C5", "1.34 nm, of Ta6C6", "1.79 nm, of Ta8C8", "2.23 nm, of Ta10C10", "2.90 nm, of Ta13C13"], "about": "Plane-wave DFT in VASP, for perfect, free-standing cuts through the crystal, relaxed in r²SCAN in their shortest repeat, and scaled to each other method's lattice. PBEsol+SOC has spin–orbit coupling. Sizes are nominal. The ballistic conductance counts the open channels at 300 K, and isn't a resistivity. It hasn't been checked against measurements."}], "members": [{"member": "0.22 nm, of TaC", "note": "It has moments in r²SCAN, unlike the bulk in these runs. r²SCAN tends to overestimate a metal's moments, so they may be too large or spurious.", "r²SCAN": 0.418, "PBEsol": 0.837, "RPBE": 0.609}, {"member": "0.45 nm, of Ta2C2", "r²SCAN": 0.976, "PBEsol": 1.01, "RPBE": 0.973, "PBEsol+SOC": 1.02}, {"member": "0.67 nm, of Ta3C3", "r²SCAN": 0.885, "PBEsol": 0.9, "RPBE": 0.882, "PBEsol+SOC": 0.882}, {"member": "0.89 nm, of Ta4C4", "r²SCAN": 0.886, "PBEsol": 0.916, "RPBE": 0.886, "PBEsol+SOC": 0.906}, {"member": "1.12 nm, of Ta5C5", "r²SCAN": 0.959, "PBEsol": 0.967, "RPBE": 0.948, "PBEsol+SOC": 0.94}, {"member": "1.34 nm, of Ta6C6", "r²SCAN": 0.864, "PBEsol": 0.872, "RPBE": 0.853, "PBEsol+SOC": 0.843}, {"member": "1.79 nm, of Ta8C8", "r²SCAN": 0.948, "PBEsol": 0.954, "RPBE": 0.935, "PBEsol+SOC": 0.93}, {"member": "2.23 nm, of Ta10C10", "r²SCAN": 0.895, "PBEsol": 0.903, "RPBE": 0.888, "PBEsol+SOC": 0.881}, {"member": "2.90 nm, of Ta13C13", "r²SCAN": 0.903, "PBEsol": 0.913, "RPBE": 0.898, "PBEsol+SOC": 0.9}], "agreement": {"margin": 0.03, "all methods": {"on_each_member's_sign": {"agree": 9, "disagree": 0}, "on_each_pair's_order": {"agree": 23, "disagree": 0, "too_close_to_tell": 13}}, "PBEsol against r²SCAN": {"on_each_member's_sign": {"agree": 9, "disagree": 0}, "on_each_pair's_order": {"agree": 25, "disagree": 0, "too_close_to_tell": 11}, "mean_difference": 0.0598, "mean_absolute_difference_as_percent_of_the_mean_size": 7.0, "mean_absolute_difference_in_changes_between_members_as_percent_of_their_mean_size": 67.0}, "RPBE against r²SCAN": {"on_each_member's_sign": {"agree": 9, "disagree": 0}, "on_each_pair's_order": {"agree": 25, "disagree": 0, "too_close_to_tell": 11}, "mean_difference": 0.0153, "mean_absolute_difference_as_percent_of_the_mean_size": 3.2, "mean_absolute_difference_in_changes_between_members_as_percent_of_their_mean_size": 32.7}, "PBEsol+SOC against r²SCAN": {"on_each_member's_sign": {"agree": 8, "disagree": 0}, "on_each_pair's_order": {"agree": 15, "disagree": 0, "too_close_to_tell": 13}, "mean_difference": -0.00175, "mean_absolute_difference_as_percent_of_the_mean_size": 1.9, "mean_absolute_difference_in_changes_between_members_as_percent_of_their_mean_size": 52.4}}}, {"quantity": "the excess energy over the bulk and any surplus element, for the nominal surface, as a mean of both faces, in J/m²", "methods_and_checks": [{"for": ["0.22 nm, of TaC"], "about": "Plane-wave DFT in VASP, for perfect, free-standing cuts through the crystal, relaxed in r²SCAN in their shortest repeat, and scaled to each other method's lattice. Sizes are nominal. The ballistic conductance counts the open channels at 300 K, and isn't a resistivity. It hasn't been checked against measurements."}, {"for": ["0.45 nm, of Ta2C2", "0.67 nm, of Ta3C3", "0.89 nm, of Ta4C4", "1.12 nm, of Ta5C5", "1.34 nm, of Ta6C6", "1.79 nm, of Ta8C8", "2.23 nm, of Ta10C10", "2.90 nm, of Ta13C13"], "about": "Plane-wave DFT in VASP, for perfect, free-standing cuts through the crystal, relaxed in r²SCAN in their shortest repeat, and scaled to each other method's lattice. PBEsol+SOC has spin–orbit coupling. Sizes are nominal. The ballistic conductance counts the open channels at 300 K, and isn't a resistivity. It hasn't been checked against measurements."}], "members": [{"member": "0.22 nm, of TaC", "note": "It has moments in r²SCAN, unlike the bulk in these runs. r²SCAN tends to overestimate a metal's moments, so they may be too large or spurious.", "r²SCAN": 2.43, "PBEsol": 2.76, "RPBE": 2.19}, {"member": "0.45 nm, of Ta2C2", "r²SCAN": 1.81, "PBEsol": 1.99, "RPBE": 1.52}, {"member": "0.67 nm, of Ta3C3", "r²SCAN": 1.63, "PBEsol": 1.81, "RPBE": 1.34}, {"member": "0.89 nm, of Ta4C4", "r²SCAN": 1.64, "PBEsol": 1.83, "RPBE": 1.35}, {"member": "1.12 nm, of Ta5C5", "r²SCAN": 1.66, "PBEsol": 1.83, "RPBE": 1.36}, {"member": "1.34 nm, of Ta6C6", "r²SCAN": 1.57, "PBEsol": 1.74, "RPBE": 1.28}, {"member": "1.79 nm, of Ta8C8", "r²SCAN": 1.64, "PBEsol": 1.8, "RPBE": 1.34}, {"member": "2.23 nm, of Ta10C10", "r²SCAN": 1.62, "PBEsol": 1.81, "RPBE": 1.33}, {"member": "2.90 nm, of Ta13C13", "r²SCAN": 1.62, "PBEsol": 1.81, "RPBE": 1.33}], "agreement": {"margin": 0.03, "all methods": {"on_each_member's_sign": {"agree": 9, "disagree": 0}, "on_each_pair's_order": {"agree": 21, "disagree": 0, "too_close_to_tell": 15}}, "PBEsol against r²SCAN": {"on_each_member's_sign": {"agree": 9, "disagree": 0}, "on_each_pair's_order": {"agree": 21, "disagree": 0, "too_close_to_tell": 15}, "mean_difference": 0.196, "mean_absolute_difference_as_percent_of_the_mean_size": 11.3, "mean_absolute_difference_in_changes_between_members_as_percent_of_their_mean_size": 19.3}, "RPBE against r²SCAN": {"on_each_member's_sign": {"agree": 9, "disagree": 0}, "on_each_pair's_order": {"agree": 21, "disagree": 0, "too_close_to_tell": 15}, "mean_difference": -0.287, "mean_absolute_difference_as_percent_of_the_mean_size": 16.5, "mean_absolute_difference_in_changes_between_members_as_percent_of_their_mean_size": 6.6}}}]}